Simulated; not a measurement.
{"material": "P4/mmm PdHg(101) on I4/mmm SrO₂(001)", "family": "metals on semiconductors and insulators", "design": {"substrate": "SrO2", "film": "PdHg", "fit": 1}, "method": "One abrupt interface between two stoichiometric slabs in vacuum, at 0 K, with the film strained to the substrate. Indices are on the axes of each space group's standard setting. Each crystal was relaxed beforehand in r²SCAN+rVV10 in VASP. The learned potential PET-MAD ranked its faces and endings, and with D3 chose the arrangement, and but for magnetic metals and some other magnets set the film's thinning and inner displacements and each slab's far face, which DFT holds as they are. r²SCAN+rVV10 in our DFT code (PAW, 480 eV, dipole correction) relaxed up to 6 Å on each side of the interface, and the same atoms of each slab alone, for up to three pairs of endings. The values are those of the pair with the highest work of separation less the cost of its two cuts, which is the potential's less what the bare slabs gain in DFT. Band edges are those of the unstrained bulk crystals in HSE06, plus any spin–orbit shift from r²SCAN in VASP, lined up by the atoms' potentials in each slab's middle, and followed to the interface along any field there.", "check_against_measurements": {"summary": "The barriers were compared with published measurements on 249 pairs, whatever face was measured and with a pair's two barriers related by its measured gap, and were 0.45 eV off for electrons and 0.53 for holes (root mean square), with the largest misses on wide gaps. Their differences between two substrates under one metal beat predicting none, though for electrons only narrowly without the gaps of over 5 eV, but those between two metals on one substrate didn't: they were 0.44 eV off against 0.38, though 70% of those measured at 0.2 eV or more had the right sign. The works were compared with those of 62 pairs, mostly from liquid drops on ceramics or glass and then raised by 28% (the median by which the solid metals' calculated surface energies exceed their liquids' measured surface tensions), and were 0.76 J/m² too high on average, most of all on nitrides, SiC and diamond, and their differences were worse than predicting none (1.04 against 0.54 J/m²). The dipole is unchecked. Where two metals' barriers were calculated to differ by 0.65 eV or more, the measured difference was typically a third of that, so a ranking of metals is the calculation's, and may not hold in real contacts. The 25 electron barriers that were calculated at 0.6 eV or less, with 1.5 eV or more for holes, were 0.5 eV too low on average. About a fifth of the library was added after this comparison: most of its magnets, ordered alloys and semimetals, every crystal of over 24 atoms, and those with Pr, Nd or a noble gas. Eleven electron barriers with those metals, seven of them Cr's, were then 0.77 eV off, or 0.43 without Cr on BN, which was 2.2 eV too low. Three more were stopped unfinished.", "properties": {"electron barrier": {"bar": "missed, with an error in a change of substrate of 0.63 eV, against a bar of 0.40 and 1.31 for predicting no change", "least_change_taken_as_resolved": "0.65 eV"}, "hole barrier": {"bar": "missed, with an error in a change of substrate of 0.80 eV, against a bar of 0.40 and 1.71 for predicting no change", "least_change_taken_as_resolved": "0.8 eV"}}, "failed": {"a barrier's change between two metals on one substrate": "an error of 0.44 eV, against a bar of 0.40 and 0.38 for predicting no change", "work of separation": "an error in a change of 1.04 J/m², against a bar of 0.45 and 0.54 for predicting no change"}}, "known_limit": "Against measurements of liquid metals on crystals with a gap, this method's works of separation did worse than predicting no change. They are those of ideal, clean faces, and can be many times the measured ones, above all on diamond, SiC and nitrides. Our DFT code often warns that a k-mesh, which is shifted off Γ, lacks the crystal's symmetry. For 107 bulk crystals with that warning, the HSE06 gaps were within 0.1 eV of VASP's. Its effect on the slabs is untested.", "warnings": ["Nothing tests how far the two crystals would react in time, or whether this interface could be grown. Other faces, endings or oxygen contents can give very different values."], "substrate": {"formula": "SrO2", "space_group": "I4/mmm", "lattice_lengths_A": [3.532, 3.532, 6.64], "face": "(001)", "cells_in_the_ending": 1, "outer_planes_before_relaxing": "O, Sr at 0.7 Å, O at 1.5 Å", "on_the_relaxed_bare_face": "each element's outermost atom lies at a depth of 0.0 Å for O and 0.8 Å for Sr", "hse06_gap_eV": 4.7, "r2scan_rvv10_gap_without_spin_orbit_coupling_eV": 3.46, "spin_orbit_coupling_included": true, "bare_ionisation_energy_eV": 5.97, "bare_electron_affinity_eV": 1.27}, "film": {"formula": "PdHg", "space_group": "P4/mmm", "lattice_lengths_A": [3.03, 3.03, 3.791], "face": "(101)", "cells_in_the_ending": 1, "outer_planes_before_relaxing": "PdHg, PdHg at 2.4 Å", "on_the_relaxed_bare_face": "each element's outermost atom lies at a depth of 0.0 Å for Hg and 0.3 Å for Pd", "note": "The lattice lengths are the unstrained crystal's, and the bare levels the strained film's.", "bare_work_function_eV": 4.68}, "fit": "5 cells of PdHg(101) on 6 of SrO₂(001), with [10-1] along [110], in 74.8 Å² and 158 atoms; the film is strained by +2.9% and −1.1% in the plane and −0.5% along its normal", "values": {"electron_barrier_eV": 2.61, "hole_barrier_eV": 2.1, "work_of_separation_J_per_m2": 0.6, "shortest_distance_across_A": 2.81, "interface_dipole_eV": 0.8}, "standard_errors": {}, "definitions": {"electron_barrier_eV": "The substrate's conduction edge less the Fermi level.", "hole_barrier_eV": "The Fermi level less the substrate's valence edge.", "work_of_separation_J_per_m2": "The energy to part the interface into two relaxed slabs, with the film still strained.", "shortest_distance_across_A": "The shortest distance between an atom of the substrate and one of the film.", "interface_dipole_eV": "How far joining raises the film's levels against the substrate's, from where a common vacuum level puts them."}, "search": ["the learned potential PET-MAD, with D3's dispersion, relaxed 32 placings, and has a work of separation of 0.57 J/m² for this one", "SrO₂ ends, before relaxing and in one cell of its face, in O, Sr at 0.7 Å, O at 1.5 Å", "PdHg ends, before relaxing and in one cell of its face, in PdHg, PdHg at 2.4 Å", "PdHg's (101) is (111) on the fcc-like axes that are often used for it"], "other_endings": [], "bonding": "shortest distance across 2.81 Å (Hg–O, the film's atom first); contacts within 1.17 times their covalent radii and 0.7 Å of both atoms' shortest: Hg–Sr 4.0 per nm² at 3.52–3.68 Å, Pd–Sr 4.0 per nm² at 3.65–3.84 Å", "structure": {"cell_A": [[3.532, 3.532, 0.0], [-10.595, 10.595, 0.0], [0.0, 0.0, 44.8]], "symbols": "O Sr O O Sr O O Sr O O Sr O O Sr O O Sr O O Sr O O Sr O O Sr O O Sr O O Sr O O Sr O O Sr O O Sr O O Sr O O Sr O O Sr O O Sr O O Sr O O Sr O O Sr O O Sr O O Sr O O Sr O O Sr O O Sr O O Sr O O Sr O O Sr O O Sr O O Sr O O Sr O O Sr O O Sr O O Sr O O Sr O Pd Hg Pd Hg Pd Hg Pd Hg Pd Hg Pd Hg Pd Hg Pd Hg Pd Hg Pd Hg Pd Hg Pd Hg Pd Hg Pd Hg Pd Hg Pd Hg Pd Hg Pd Hg Pd Hg Pd Hg Pd Hg Pd Hg Pd Hg Pd Hg Pd Hg", "substrate_atoms": 108, "positions_from_the_learned_potential_A": [[-3.54, 10.59, 7.29], [-5.3, 8.82, 8.09], [-3.53, 10.59, 8.8], [-5.31, 8.83, 10.65], [-3.54, 10.6, 11.4], [-5.3, 8.83, 12.14], [-7.06, 7.06, 13.96], [-5.3, 8.83, 14.71], [-7.06, 7.06, 15.46], [-5.3, 8.83, 17.28], [-7.06, 7.06, 18.03], [-5.3, 8.83, 18.78], [-7.06, 7.06, 20.6], [-5.3, 8.83, 21.33], [-3.53, 10.59, 22.09], [-5.31, 8.82, 23.93], [-3.54, 10.59, 24.63], [-5.28, 8.84, 25.45], [-7.07, 10.59, 7.29], [-5.3, 12.35, 8.09], [-7.07, 10.59, 8.8], [-5.31, 12.37, 10.65], [-7.07, 10.6, 11.4], [-5.3, 12.36, 12.14], [-7.06, 10.6, 13.96], [-5.3, 12.36, 14.71], [-7.06, 10.6, 15.46], [-5.3, 12.36, 17.28], [-7.06, 10.6, 18.03], [-5.3, 12.36, 18.78], [-7.06, 10.6, 20.6], [-5.3, 12.36, 21.33], [-7.06, 10.59, 22.09], [-8.83, 8.84, 23.94], [-7.05, 10.6, 24.63], [-8.82, 8.82, 25.46], [-0.0, 7.06, 7.29], [-1.77, 5.29, 8.09], [-0.0, 7.06, 8.8], [-1.78, 5.3, 10.65], [-0.0, 7.06, 11.4], [-1.77, 5.3, 12.14], [-3.53, 3.53, 13.96], [-1.77, 5.3, 14.71], [-3.53, 3.53, 15.46], [-1.77, 5.3, 17.28], [-3.53, 3.53, 18.03], [-1.77, 5.3, 18.78], [-3.53, 3.53, 20.6], [-1.76, 5.29, 21.33], [-3.52, 3.53, 22.1], [-1.76, 5.3, 23.94], [-0.01, 7.06, 24.64], [-1.77, 5.3, 25.46], [-3.54, 7.06, 7.29], [-1.77, 8.82, 8.09], [-3.53, 7.06, 8.8], [-1.78, 8.83, 10.65], [-3.54, 7.06, 11.4], [-1.77, 8.83, 12.14], [-3.53, 7.06, 13.96], [-1.77, 8.83, 14.71], [-3.53, 7.06, 15.46], [-1.77, 8.83, 17.28], [-3.53, 7.06, 18.03], [-1.77, 8.83, 18.78], [-3.53, 7.06, 20.6], [-5.29, 5.29, 21.32], [-3.52, 7.06, 22.09], [-5.29, 5.31, 23.93], [-3.52, 7.07, 24.62], [-1.77, 8.82, 25.45], [-7.07, 14.12, 7.29], [-8.83, 12.35, 8.09], [-7.07, 14.12, 8.8], [1.76, 1.77, 10.65], [3.53, 3.53, 11.4], [1.77, 1.77, 12.14], [0.0, 0.0, 13.96], [1.77, 1.77, 14.71], [0.0, 0.0, 15.46], [1.77, 1.77, 17.28], [0.0, 0.0, 18.03], [1.77, 1.77, 18.78], [0.0, 0.0, 20.6], [-8.83, 12.36, 21.33], [-10.59, 10.59, 22.1], [1.77, 1.78, 23.95], [-7.07, 14.12, 24.65], [-8.83, 12.34, 25.47], [-0.0, 3.52, 7.29], [1.76, 5.29, 8.09], [-0.0, 3.53, 8.8], [1.76, 5.3, 10.65], [-0.0, 3.53, 11.4], [1.77, 5.3, 12.14], [-0.0, 3.53, 13.96], [-1.77, 1.77, 14.71], [-0.0, 3.53, 15.46], [-1.77, 1.77, 17.28], [-0.0, 3.53, 18.03], [-1.77, 1.77, 18.78], [-0.0, 3.53, 20.6], [1.77, 5.29, 21.33], [0.01, 3.53, 22.1], [1.76, 5.29, 23.95], [0.0, 3.54, 24.64], [-1.74, 1.78, 25.47], [-1.35, 2.42, 37.25], [-0.67, 5.22, 37.51], [0.06, 3.83, 35.02], [-2.79, 3.1, 35.0], [1.43, 5.2, 32.69], [-1.39, 4.49, 32.69], [-0.71, 3.06, 30.36], [0.01, 5.9, 30.36], [0.73, 4.5, 28.07], [-2.06, 3.82, 27.93], [-3.47, 4.54, 37.25], [-2.79, 7.34, 37.51], [-2.06, 5.95, 35.02], [-4.91, 5.22, 35.0], [-0.69, 7.32, 32.69], [-3.51, 6.61, 32.69], [-2.83, 5.17, 30.37], [-2.11, 8.02, 30.36], [-1.38, 6.64, 28.08], [-4.17, 5.96, 27.95], [-5.59, 6.66, 37.25], [-4.91, 9.46, 37.51], [-4.18, 8.07, 35.02], [-7.03, 7.34, 35.0], [-2.8, 9.44, 32.69], [-5.63, 8.73, 32.69], [-4.95, 7.29, 30.37], [-4.23, 10.13, 30.36], [-3.51, 8.74, 28.09], [-6.31, 8.06, 27.95], [-7.71, 8.78, 37.25], [-7.03, 11.57, 37.51], [-6.3, 10.19, 35.02], [-9.15, 9.46, 35.0], [-4.92, 11.56, 32.69], [-7.75, 10.85, 32.69], [-7.07, 9.42, 30.37], [-6.35, 12.26, 30.35], [-5.62, 10.86, 28.08], [-8.41, 10.2, 27.94], [-9.82, 10.9, 37.25], [1.45, 3.1, 37.51], [-8.41, 12.3, 35.02], [-0.67, 0.98, 35.0], [-7.04, 13.68, 32.69], [0.73, 2.37, 32.69], [-9.19, 11.53, 30.37], [2.13, 3.78, 30.35], [-7.72, 13.0, 28.08], [0.07, 1.71, 27.92]], "relaxed_positions_A": [[-3.54, 10.59, 7.29], [-5.3, 8.82, 8.09], [-3.53, 10.59, 8.8], [-5.31, 8.83, 10.65], [-3.54, 10.6, 11.4], [-5.3, 8.83, 12.14], [-7.06, 7.06, 13.96], [-5.3, 8.83, 14.71], [-7.06, 7.06, 15.46], [-5.3, 8.83, 17.28], [-7.06, 7.06, 18.03], [-5.3, 8.83, 18.78], [-7.06, 7.06, 20.6], [-5.3, 8.83, 21.34], [-3.53, 10.59, 22.09], [-5.3, 8.82, 23.9], [-3.54, 10.58, 24.62], [-5.29, 8.83, 25.41], [-7.07, 10.59, 7.29], [-5.3, 12.35, 8.09], [-7.07, 10.59, 8.8], [-5.31, 12.37, 10.65], [-7.07, 10.6, 11.4], [-5.3, 12.36, 12.14], [-7.06, 10.6, 13.96], [-5.3, 12.36, 14.71], [-7.06, 10.6, 15.46], [-5.3, 12.36, 17.28], [-7.06, 10.6, 18.03], [-5.3, 12.36, 18.78], [-7.06, 10.6, 20.6], [-5.3, 12.36, 21.35], [-7.06, 10.59, 22.09], [-8.83, 8.83, 23.91], [-7.06, 10.6, 24.62], [-8.82, 8.82, 25.43], [-0.0, 7.06, 7.29], [-1.77, 5.29, 8.09], [-0.0, 7.06, 8.8], [-1.78, 5.3, 10.65], [-0.0, 7.06, 11.4], [-1.77, 5.3, 12.14], [-3.53, 3.53, 13.96], [-1.77, 5.3, 14.71], [-3.53, 3.53, 15.46], [-1.77, 5.3, 17.28], [-3.53, 3.53, 18.03], [-1.77, 5.3, 18.78], [-3.53, 3.53, 20.6], [-1.77, 5.3, 21.35], [-3.53, 3.53, 22.09], [-1.77, 5.3, 23.91], [-0.01, 7.06, 24.63], [-1.78, 5.29, 25.42], [-3.54, 7.06, 7.29], [-1.77, 8.82, 8.09], [-3.53, 7.06, 8.8], [-1.78, 8.83, 10.65], [-3.54, 7.06, 11.4], [-1.77, 8.83, 12.14], [-3.53, 7.06, 13.96], [-1.77, 8.83, 14.71], [-3.53, 7.06, 15.46], [-1.77, 8.83, 17.28], [-3.53, 7.06, 18.03], [-1.77, 8.83, 18.78], [-3.53, 7.06, 20.6], [-5.3, 5.3, 21.34], [-3.53, 7.06, 22.09], [-5.29, 5.3, 23.91], [-3.53, 7.07, 24.62], [-1.78, 8.82, 25.42], [-7.07, 14.12, 7.29], [-8.83, 12.35, 8.09], [-7.07, 14.12, 8.8], [1.76, 1.77, 10.65], [3.53, 3.53, 11.4], [1.77, 1.77, 12.14], [0.0, 0.0, 13.96], [1.77, 1.77, 14.71], [0.0, 0.0, 15.46], [1.77, 1.77, 17.28], [0.0, 0.0, 18.03], [1.77, 1.77, 18.78], [0.0, 0.0, 20.6], [-8.83, 12.36, 21.35], [-10.59, 10.59, 22.09], [1.77, 1.77, 23.92], [-7.07, 14.12, 24.64], [-8.85, 12.34, 25.43], [-0.0, 3.52, 7.29], [1.76, 5.29, 8.09], [-0.0, 3.53, 8.8], [1.76, 5.3, 10.65], [-0.0, 3.53, 11.4], [1.77, 5.3, 12.14], [0.0, 3.53, 13.96], [-1.77, 1.77, 14.71], [0.0, 3.53, 15.46], [-1.77, 1.77, 17.28], [0.0, 3.53, 18.03], [-1.77, 1.77, 18.78], [0.0, 3.53, 20.6], [1.77, 5.3, 21.35], [0.0, 3.53, 22.09], [1.76, 5.29, 23.92], [0.0, 3.54, 24.64], [-1.75, 1.78, 25.44], [-1.3, 2.47, 37.23], [-0.62, 5.27, 37.48], [0.11, 3.88, 35.0], [-2.74, 3.15, 34.97], [1.48, 5.25, 32.66], [-1.34, 4.54, 32.66], [-0.67, 3.1, 30.34], [0.06, 5.95, 30.34], [0.68, 4.45, 28.1], [-2.1, 3.78, 27.91], [-3.42, 4.59, 37.23], [-2.74, 7.39, 37.48], [-2.01, 6.0, 35.0], [-4.86, 5.27, 34.97], [-0.64, 7.37, 32.66], [-3.46, 6.66, 32.66], [-2.78, 5.22, 30.34], [-2.06, 8.07, 30.34], [-1.41, 6.6, 28.1], [-4.2, 5.91, 27.92], [-5.54, 6.71, 37.23], [-4.86, 9.5, 37.48], [-4.13, 8.12, 35.0], [-6.98, 7.39, 34.97], [-2.76, 9.49, 32.66], [-5.58, 8.78, 32.66], [-4.9, 7.34, 30.34], [-4.18, 10.18, 30.34], [-3.54, 8.7, 28.1], [-6.34, 8.02, 27.93], [-7.66, 8.83, 37.23], [-6.98, 11.62, 37.48], [-6.25, 10.23, 35.0], [-9.1, 9.51, 34.97], [-4.88, 11.61, 32.66], [-7.7, 10.9, 32.66], [-7.03, 9.46, 30.34], [-6.3, 12.31, 30.34], [-5.67, 10.81, 28.1], [-8.46, 10.16, 27.92], [-9.78, 10.95, 37.23], [1.5, 3.15, 37.48], [-8.37, 12.35, 35.0], [-0.62, 1.03, 34.97], [-6.99, 13.73, 32.66], [0.77, 2.42, 32.66], [-9.14, 11.58, 30.34], [2.18, 3.83, 30.34], [-7.76, 12.96, 28.1], [0.02, 1.67, 27.91]], "largest_force_eV_per_A": 0.019}, "run_times": ["structure search with the learned potential PET-MAD and D3 (158 atoms): 203 s on 16 vCPUs (Intel Xeon).", "r²SCAN+rVV10 potentials and edges of a bulk crystal in our DFT code (3 atoms): 7 s on 16 vCPUs (Intel Xeon).", "HSE06 band edges of a bulk crystal in our DFT code (3 atoms): 8 s on 16 vCPUs (Intel Xeon).", "r²SCAN+rVV10 relaxation of a slab in our DFT code, 3 runs (50 to 158 atoms): 132 to 880 s each on 16 vCPUs (Intel Xeon).", "r²SCAN+rVV10 single point of a slab in our DFT code, 3 runs (50 to 158 atoms): 112 to 455 s each on 16 vCPUs (Intel Xeon)."]}